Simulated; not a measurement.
{"formula": "HfZr5Ru6", "space_group": "Immm", "property": "orbital make-up of the electronic states", "method": {"name": "r²SCAN, with Löwdin's projections of the states", "program": "our DFT code", "known_error": "In our tests on 61 crystals, our DFT code and VASP agreed within 0.05 eV on a centre and 1 point on a share nine times in ten, but another choice of orbitals often changes a share by 10 to 60% of itself, and typically moves a centre by 0.1 eV, or by 0.3 for an early metal's d and 0.7 for a metal's p."}, "notes": ["Our DFT code projects the states on free atoms' orbitals, made orthogonal by Löwdin's method, and our own script averages over energy, so counts and shares are approximate.", "A shell's centre is the mean energy of the middle 80% of its filled states, over all its element's atoms, and its marks are the means around their 10% and 90% points. Its count includes its share of the bonds, so a formally empty shell has one too.", "Energies are from the Fermi level, and states are counted down to −12 eV, or −17 for Hf 5d and Zr 4d. A shell may have gaps between its marks, so its centre is a mean and needn't be a level. Weight in a distant band can pull a mark far out, and the centre too.", "Densities of states are of both spins, and are converged to about 5%, except beside narrow peaks and in dips. Those at the Fermi level are averaged over about 0.1 eV, so beside a steep edge they take in its tail.", "The rest of the states lies in shells that aren't named, such as most elements' outer s, or in no orbital, as between the atoms. Most metals' empty p shells aren't projected on, so their neighbours' counts and shares take in part of that weight.", "These states are calculated without spin–orbit coupling, which would split Hf 5d."], "structure": {"cell": {"a": 4.602, "b": 6.513, "c": 13.81}, "sites": [["Hf", "2a", 0, 0, 0], ["Zr", "2d", 0.5, 0, 0.5], ["Zr", "4i", 0, 0, 0.3331], ["Zr", "4j", 0.5, 0, 0.1658], ["Ru", "4h", 0, 0.2511, 0.5], ["Ru", "8l", 0, 0.2494, 0.1662]], "relaxed_in": "r²SCAN", "starting_structure": "a guess, made by putting other elements into another crystal's structure, and relaxing or resizing it with learned potentials"}, "values": {"filled_shells": {"Hf 5d": {"electrons_per_atom": 2.8, "centre_eV": -3.01, "lower_mark_eV": -4.5, "upper_mark_eV": -1.2}, "Zr 4d": {"electrons_per_atom": 2.9, "centre_eV": -3.0, "lower_mark_eV": -4.5, "upper_mark_eV": -1.1}, "Ru 4d": {"electrons_per_atom": 7.4, "centre_eV": -2.84, "lower_mark_eV": -4.3, "upper_mark_eV": -1.5}}, "states_at_the_fermi_level_per_eV_per_atom": 0.22, "mean_states_per_eV_per_atom_in_ranges_from_the_fermi_level": {"−1.5 to 0 eV": 0.45, "−0.3 to 0 eV": 0.23, "0 to 0.3 eV": 0.28, "0 to 1.5 eV": 0.96}, "shares_at_the_fermi_level_percent": {"Zr 4d": 39, "Ru 4d": 37, "Hf 5d": 6, "the rest": 17}, "states_at_the_fermi_level_per_eV_per_atom_of_its_element": {"Hf 5d": 0.17, "Zr 4d": 0.21, "Ru 4d": 0.16}}, "ground_state": {"method": "r²SCAN", "program": "our DFT code", "energy_above_hull_meV_per_atom": 1, "magnetic_order": "none"}, "notes_on_the_results": {"notes": ["Within 1.5 eV of the Fermi level the density of states, per eV and atom and averaged over about 0.1 eV, is highest (1.51) at the upper end of that range. Within 1.5 eV of the Fermi level it is lowest (0.19) at +0.05 eV."]}, "run_times": {"this_property": ["Our DFT code, r²SCAN single point with density of states (12 atoms, 8×8×8 k-mesh, 15×15×15 k-mesh for the density of states): 54 s on 16 vCPUs (AMD EPYC)."]}}